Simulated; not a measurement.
{"formula": "Y5In3S", "space_group": "P6_3/mcm", "property": "Bader charges", "method": {"name": "r²SCAN, with Bader's analysis of the density", "program": "our DFT code", "known_error": "In our tests on over 100 crystals, our DFT code's and VASP's mean charges of an element differed by 0.01 e in the median, and by about 0.3 e at most, in perchlorates, where our DFT code's match a calculation with all the electrons."}, "notes": ["Sites are numbered by element in the order of the structure's list, and are given only where an element's atoms differ by 0.05 e or more.", "A Bader charge is not an oxidation state: in a salt it's usually smaller, and in an alloy it also counts how the atoms share the space.", "Our own script averages the atoms' charges, and gives any maximum of the density on a bond between two like atoms of a non-metal or metalloid to those atoms.", "Electrons between the atoms, as in an electride, count as an atom's unless the density has a maximum there."], "caution": "The crystal's structure or ground state is in some doubt; see the notes after the results.", "structure": {"cell": {"a": 9.137, "c": 6.677}, "sites": [["Y", "4d", "1/3", "2/3", 0], ["Y", "6g", 0.2421, 0, 0.25], ["In", "6g", 0.5955, 0, 0.25], ["S", "2b", 0, 0, 0]], "relaxed_in": "r²SCAN", "starting_structure": "a guess, made by putting other elements into another crystal's structure, and relaxing or resizing it with learned potentials"}, "values": {"mean_charges_e": {"Y": 1.55, "In": -2.05, "S": -1.62}, "charges_of_unlike_sites_e": {"Y1": 1.45, "Y2": 1.62}, "mean_basin_volumes_Å3": {"Y": 18.2, "In": 41.6, "S": 25.4}}, "ground_state": {"method": "r²SCAN", "program": "our DFT code", "energy_above_hull_meV_per_atom": 0, "magnetic_order": "ferromagnetic", "kind_of_order_is_decided_in_this_method": false}, "notes_on_the_results": {"notes": ["The remaining notes are on the crystal's structure and ground state.", "The magnetic order is undecided, since the lowest states are too close to rank with confidence. DFT often gives a metal weak moments that the real one lacks, so this one's may not be real."]}, "run_times": {"this_property": ["Our DFT code, r²SCAN single point with Bader charges (18 atoms, 288 k-points, spin-polarised): 76 s on 16 vCPUs (AMD EPYC)."]}}